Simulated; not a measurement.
{"film": "amorphous Ga–Zn oxide (Ga:Zn = 1:1)", "defect": "one F in place of an O", "series": "F atoms in place of O in amorphous Ga–Zn oxide (Ga:Zn = 1:1), from site to site", "method": "Plane-wave PAW DFT in our DFT code, at the one k-point (¼, ¼, ¼) and at the film's own fixed lattice. r²SCAN found the structures, with the middle of a smooth cutoff at 330 eV in the searches and then at 540 eV. HSE06, DD-PBE0 and HISS are single points at those structures, at 510 eV. DD-PBE0 has 1/ε∞ = 0.306 of exact exchange, by the film's calculated ε∞, and HISS is a double range-separated hybrid. An even number of electrons was relaxed without spin, and then tested for a lower magnetic state in r²SCAN, but not in the hybrids. \"HSE06, relaxed\" is no single point, but has each structure converged again in HSE06. At each charge DFT relaxed starting structures about the site. Where a first round of those gave a form of the wanted sort, with an even number of electrons, a learned potential proposed more. The lowest form of that sort was taken, which needn't be the lowest in the cell. Where hops were searched, it then settled, step by step, into any lower minimum that it reaches with its charge kept, either over less than 0.2 eV or, if that minimum is no hop away, by a way no higher than its lowest hop. The film wasn't annealed about it. At +1 it's the ion F⁻ at the chosen O's site, or within 2.5 Å of it. At −1, r²SCAN searched for a form that traps two further electrons on metals, of which one lies within 4.2 Å of that site or of the ion. Where there is none, or the level (+1/−1) lies over the conduction edge, it's a shallow donor as far as this search shows, and any such trap is at most metastable. Its starts had the ion at or beside its site, so that form and level are for an ion that has had no time to diffuse away. Parting into a neutral vacancy and a distant ion is often lower, and is estimated apart, where both were calculated. That adds the vacancy's formation energy to that of the added ion that is its cell's lowest in r²SCAN, with no interaction or barrier. Charge 0 wasn't searched, since all three traps of one electron that we tested gave it to the band in a larger cell. A hop moves the defect by over 1.5 Å, or changes which anions are bonded to each other. It keeps its charge all the way, and in r²SCAN has a barrier back of at least 0.15 eV. Ways on which the charge leaves for a band weren't aimed at, and don't count. A move of under 2.5 Å counts only if the ion both loses a metal and gains one. Changing places with an O was hardly searched. A hop may only cross the void that it's in, and leaving that can take several times as much, so the lowest doesn't show how mobile it is. Its hops were aimed at places between the film's atoms. Most leave its own site vacant, though an O may move in. Those by way of a second vacancy, which may be far lower, weren't searched. A hop's barrier is r²SCAN's highest saddle over the start, with no zero-point energy or correction for images. Where it has several, those within 0.1 eV of that one were tested too, and some lower ones, as where its prefactor is large. Its rate adds the waiting time over any of them that lengthens the wait by a quarter or more in some method. An untested one may still be the slowest. A rate is along that one way, and counts no time in any minimum but the start. A hop's end may fall further. A single hop may be undone, so these aren't the activation energies of diffusion. Climbing-image nudged elastic bands (NEBs) ran towards the likeliest neighbouring minima. A saddle was sought at each hump, and any that converged was relaxed down both sides, until saddles, or NEBs with no hump, joined the two ends, or a few rounds had run. The lowest hops found are given, with each sort of end in turn. Rates are from harmonic transition-state theory with quantum modes and no thermal expansion, times Skodje and Truhlar's tunnelling factor for a parabolic barrier. A prefactor is one saddle's rate divided by exp(−barrier/kT), so it includes the zero-point energy, which the barrier leaves out. Every method's rate has r²SCAN's prefactor, in which any other mode within 15 cm⁻¹ of zero counts as 15. The modes are the whole cell's, at the lower cutoff. Structures and charges are r²SCAN's. A way that was still unjoined after a few rounds of NEBs was dropped, unless those put it under every joined hop, in which case more were run. In, Ga and Zn count as bonded to O, F or N within 2.65, 2.35 and 2.5 Å, and to Cl within 0.35 more. Two anions are bonded within 2.1 Å, or 2.3 with Cl. A metal's count of O leaves out an added O₂. Its bond to O is broken or made if it passes that length by 0.15 Å on both sides.", "film's_making": "The film is modelled by 8 cubic, periodic and stoichiometric cells of 162 atoms, with no surface and no hydrogen of their own. A learned potential cooled each from a melt, at 10 K/ps from 1,900 to 700 K, at no pressure. r²SCAN relaxed the cells to zero pressure, though a cube keeps a shear stress of about 1 GPa, and aged them: it put a vacancy (neutral, and +2) or a proton at each O, or a hydride beside each metal atom, relaxed, undid that and relaxed again, and kept any form that was over 0.04 eV lower with no O–O or metal–metal bond. A wider search can still find lower ones. A sputtered or ALD film isn't made so, and its structure may differ.", "known_errors": "At 14 sites of seven such defects in two compositions, r²SCAN's search was repeated with about twice the starts and paths. Two, of F and Cl in an O's place, found lower starts and hadn't ended. Of the others' 14 lowest barriers, eight stayed within 0.05 eV, and six fell, by 3 to 23%, so a lower hop is often missed. Converged again in cells four times as large, in r²SCAN at the lower cutoff, 13 barriers moved by 0.06 eV (root mean square; 4% of their mean), and one of them by about 20%. Another, which moves 26 atoms, didn't converge there. At the same structures, 94 r²SCAN barriers, none of them O₂'s, differed in VASP by 0.05 eV (root mean square; 4% of their mean), and the oxide ion's by 9%. Against the RPA at the same structures, 131 barriers of F, Cl, N₂ and the oxide ion differed by 8% in r²SCAN, 4% in HSE06, 5% in DD-PBE0 and 14% in HISS (root mean squares, over their mean of 1.3 eV). These defects' prefactors weren't tested, and nor was the harmonic approximation.", "lab_check": "We know of no measured barrier or rate that is surely this defect's, so these values are unchecked.", "cell": {"atoms": "Ga36 Zn36 O90", "side_Å": 12.65, "film's_density_g/cm³": 5.17}, "site": "cell 8, site 152 (Ga2Zn), an O that was chosen at random, apart from its cell's others", "charges": [{"charge": "+1", "start": {"it_is": "a fluoride ion", "its_anions": [{"atom": "F", "its_metals_(and_how_many_O_each_has)": "Ga at 1.83 Å (3 O), Zn at 1.98 Å (3 O)", "Bader_charge_e": -0.77}]}, "search": "18 relaxations at neighbouring places, 15 NEBs and 18 saddles, some of which may be the same", "hops": [{"hop": "F moves to another place", "its_move_Å": 2.72, "its_metals": {"kept": "Ga", "lost": "Zn", "gained": "Zn"}, "from_its_site_at_the_start_and_the_end_Å": [1.2, 3.4], "an_O_ends_within_1_Å_of_where_it_was": true, "saddles_on_the_way": 1, "film's_change": {"furthest_move": "F by 2.72 Å", "move_over_0.5_Å": "1 F and 2 O", "bonds_broken": "3 Zn–O", "bonds_made": "2 Zn–O"}, "saddle": {"its_unstable_mode_moves_most": "O", "its_anions": [{"atom": "F", "its_metals_(and_how_many_O_each_has)": "Ga at 1.82 Å (3 O), Zn at 2.18 Å (4 O)", "Bader_charge_e": -0.77}], "moving_O's_metals": "Ga at 1.79 Å (3 O), Ga at 1.82 Å (4 O), Zn at 2.45 Å (4 O)", "atoms_within_3.5_Å_of_the_moving_O_xyz": "O 0.00 0.00 0.00; Ga -1.56 -0.09 0.88; Ga 0.61 -0.93 -1.44; Zn 1.05 -0.21 2.21; F -0.91 -1.16 2.20; O 1.68 0.60 -2.01; Zn 2.30 1.36 -0.27; O 0.69 2.67 -0.22; O -1.70 1.60 1.55; O 2.57 0.11 1.11; Zn 0.18 2.10 -2.03; Ga -0.14 2.60 1.49; O -0.74 -1.23 -2.66; O 1.56 -2.41 -1.10; O -3.00 -0.70 -0.01; Zn -2.48 -0.83 -1.99; O 0.83 1.80 2.81", "imaginary_wavenumber_cm⁻¹": 88}, "end": {"it_is": "a fluoride ion", "its_anions": [{"atom": "F", "its_metals_(and_how_many_O_each_has)": "Ga at 1.87 Å (3 O), Zn at 2.25 Å (3 O)", "Bader_charge_e": -0.79}]}, "end_over_the_start_eV": {"r²SCAN": 0.68, "HSE06": 0.76, "DD-PBE0": 0.81, "HISS": 0.87, "HSE06, relaxed": 0.76}, "barrier_eV": {"r²SCAN": 0.93, "HSE06": 1.0, "DD-PBE0": 1.06, "HISS": 1.16, "HSE06, relaxed": 1.01}, "barrier's_range_across_methods": {"eV": 0.23, "percent_of_their_mean": 22}, "repeats": [{"method": "r²SCAN in VASP 6.6.1, with its usual PAW potentials (In_d, Ga_d, Zn, O and F), at 600 eV and at the same k-point and structures. Where a filled level lies within 0.5 eV of the conduction edge, the lower of a singlet and a triplet is taken. A charged cell's PBEsol start warns of BRMIX, as it begins from neutral atoms.", "barrier_eV": 0.89}], "zero-point_change_eV": -0.06, "rates": {"100 °C": {"prefactor_THz": 65.0, "log10_of_the_rate_per_second": {"r²SCAN": 1.2, "HSE06": 0.3, "DD-PBE0": -0.5, "HISS": -1.8, "HSE06, relaxed": 0.2}, "range_in_decades": 3.0}, "250 °C": {"prefactor_THz": 53.0, "log10_of_the_rate_per_second": {"r²SCAN": 4.7, "HSE06": 4.1, "DD-PBE0": 3.5, "HISS": 2.6, "HSE06, relaxed": 4.0}, "range_in_decades": 2.2}, "400 °C": {"prefactor_THz": 48.0, "log10_of_the_rate_per_second": {"r²SCAN": 6.7, "HSE06": 6.2, "DD-PBE0": 5.8, "HISS": 5.0, "HSE06, relaxed": 6.2}, "range_in_decades": 1.7}}}], "barriers_of_the_other_hops_that_were_found,_in_r²SCAN_at_the_lower_cutoff_eV": [2.54, 3.03, 3.13, 3.42]}], "note_on_the_runs": "A run of rough relaxations has up to four, with the time of all and the steps of the longest.", "run_times": ["rough r²SCAN relaxations of a search, in our DFT code, 5 runs (162 atoms): 363 to 733 s each on 4 vCPUs (AMD EPYC, AMD EPYC 9755, Intel Xeon).", "rough r²SCAN bands, with their saddles and descents, in our DFT code, 15 runs (162 atoms): 463 to 1,772 s each on 4 vCPUs (AMD EPYC, AMD EPYC 9755, Intel Xeon).", "r²SCAN saddle search and single point, in our DFT code (162 atoms): 404 s on 8 vCPUs (Intel Xeon).", "single points in HSE06, DD-PBE0, HISS, with the search for lower states, in our DFT code, 2 runs (162 atoms): 599 to 772 s each on 16 vCPUs (AMD EPYC).", "HSE06 saddle search and single point, in our DFT code (162 atoms): 922 s on 16 vCPUs (Intel Xeon).", "r²SCAN relaxation and single point, in our DFT code (162 atoms): 291 s on 8 vCPUs (Intel Xeon).", "HSE06 relaxation and single point, in our DFT code (162 atoms): 327 s on 16 vCPUs (AMD EPYC).", "the whole cell's rough r²SCAN force constants, by finite differences, in our DFT code, 2 runs (162 atoms): 183 to 198 s each on one H100."]}